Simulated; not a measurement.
{"formula": "RuSb2O6", "space_group": "P4_2/mnm", "property": "plasma frequency and Fermi velocity", "method": {"name": "r²SCAN", "program": "The DFT code and BoltzTraP2 26.3.1", "known_error": "In our tests on 28 metals, its plasma frequencies missed the measured ones by 13% in the median and were mostly too high, most of all in the magnets Fe and FeSn, at 1.7 and 2.6 times the measured."}, "notes": ["BoltzTraP2 interpolated the bands from 252 irreducible k-points. The sums over the Fermi surface are at 300 K, without spin–orbit coupling. The plasma frequency is Drude's, unscreened. All electrons are taken to have one mean free path λ, which isn't calculated. Correlations that make electrons heavier are left out.", "These are the figures of the magnetic order that is given, and can change much with that order.", "The remaining notes are on the crystal's structure and ground state.", "Without a U, r²SCAN can turn an insulating oxide or halide with moments into a metal.", "r²SCAN can give a metal moments that are too large, or that the real one lacks, and can choose the wrong order."], "caution": "The crystal's structure or ground state is in some doubt; see the notes after the results.", "values": {"plasma_frequency_eV": 1.48, "rms_fermi_velocity_1e5_m_per_s": 1.67, "resistivity_times_mean_free_path_1e-16_ohm_m2": 63.4, "lowest_plasma_frequency_eV": 1.37, "highest_plasma_frequency_eV": 1.54, "resistivity_times_mean_free_path_along_best_axis_1e-16_ohm_m2": 57.1, "resistivity_times_mean_free_path_along_worst_axis_1e-16_ohm_m2": 81.5, "spin_polarisation_of_current_percent": 50}, "structure": {"cell": {"a": 4.7, "c": 9.493}, "sites": [["Ru", "2a", 0, 0, 0], ["Sb", "4e", 0, 0, 0.3335], ["O", "4f", 0.3099, 0.3099, 0], ["O", "8j", 0.3045, 0.3045, 0.3291]], "relaxed_in": "r²SCAN", "starting_structure": "a guess, made by putting other elements into another crystal's structure, and relaxing or resizing it with learned potentials"}, "ground_state": {"method": "r²SCAN", "program": "dft", "energy_above_hull_meV_per_atom": 92, "magnetic_order": "ferromagnetic", "kind_of_order_is_decided_in_this_method": false}, "notes_on_the_results": {"notes": ["The plasma frequency is 1.54 eV in the ab plane and 1.37 along c, with a root mean square of 1.48.", "The resistivity times λ is 57.1 × 10⁻¹⁶ Ω m² in the ab plane and 81.5 along c, with a harmonic mean of 63.4.", "The mean plasma frequency is 1.28 eV for the majority spin and 0.74 eV for the minority spin, which add in squares. In these sums the two spins have 0.02 and 0.33 states per eV and atom, with root-mean-square velocities of 5.85 and 0.86 × 10⁵ m/s. With one relaxation time, the current's spin polarisation is 50%, in favour of the majority spin.", "The remaining notes are on the crystal's structure and ground state.", "The magnetic order is undecided, since a rougher run with opposed spins, which are slight within the atomic spheres, ended near or below parallel spins and wasn't followed up."]}, "run_times": {"this_property": ["r²SCAN single point with band energies, 5 runs (18 atoms, 432 k-points, spin-polarised): from 18 s (bands at 50 k-points) to 53 s (bands at 320 k-points) on 16 vCPUs (AMD EPYC), summing to 3.1 min.", "BoltzTraP2, band interpolation and Boltzmann transport, 3 runs (18 atoms, 12 bands): from 4 s (252 irreducible k-points) to 7 s (105 irreducible k-points) on 4 vCPUs (AMD EPYC), summing to 18 s.", "Together these used 51 vCPU-minutes."]}}